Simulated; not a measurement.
{"title": "Diffusion of Cl through Ta₅N₆, as an interstitial", "series": ["Cl in conducting nitrides, between the sites", "Light impurities in Ta₅N₆, between the sites"], "method": "Plane-wave PAW DFT in VASP 6.6.1, in a neutral periodic cell of the ideal crystal, of fixed size, with no spin–orbit coupling. The supercells have no spin, though PBEsol tested the guest's main structures for a moment. The learned potentials PET-MAD-S 1.6 and PET-OMat-S 1.0 proposed structures and shaped the optimiser's steps, and give none of the values. r²SCAN relaxed them with quicker settings: a coarse 2×2×1 k-mesh, a smearing of 0.2 eV, a cutoff of 400 eV, and softer PAW datasets, some with fewer semicore shells. Those also gave the guest's force constants, by central differences with the host held still. Its final energies are single points at 500 eV, with the recommended or harder datasets, on a 6×6×3 mesh in the coarse mesh's density (Harris's energy), extrapolated from a smearing of 0.1 eV to none. For those each structure was given any symmetry that it had within 0.1 Å, and stretched to those datasets' lattice, which was relaxed at 800 eV. r²SCAN+rVV10, PBEsol and RPBE gave single points at those structures on the coarse mesh, stretched to each one's own lattice (for r²SCAN+rVV10 only to first order, by the pressure), and take r²SCAN's correction for the mesh and its force constants. Each relaxed its own gases and elements.", "search": "Between them the potentials found 137 forms and tried 584 paths. r²SCAN's runs on those that could matter numbered 106 for single points, 3 for relaxations and 11 for searches for saddles. Each new saddle that converged was followed down to its ends. Twenty random cases were searched again, harder and from another seed but with the same potentials. They gave no path that was over 0.02 eV (1%) lower. The guest may push out a host atom that stays near, but the crystal has no other defect. In a real film, grain boundaries are often much faster than the lattice.", "definitions": "A migration barrier is the highest saddle of the lowest path found on which the guest can travel without end in those directions, over its lowest form. Directions are on the conventional cell's three axes. The diffusivity is a lone interstitial's, from harmonic transition-state theory for each hop found, summed over the crystal's network of them. It counts only the guest's own vibrations, and leaves out the host's, tunnelling, recrossing, expansion, melting and changes of phase. The theory fails where a barrier is under a few kT, and an error of 0.1 eV is 0.75 decades at 400 °C. The activation energy and D₀ are those of the tangent to ln D against 1/kT. The permeability is the interstitials' steady flux times a film's thickness, with 1 bar of each named gas on one side and no guest on the other. It assumes a dilute solution, surfaces in equilibrium with the gases, and that no compound of the guest forms, so under a reactive gas it's only a coefficient, to be scaled down to the guest's real activity. A relaxation volume is the defect's swelling of the crystal at a fixed shape: the rise in the cell's pressure times its volume, over the bulk modulus for an even scaling of the perfect crystal. A free crystal's can differ much where the crystal is anisotropic or its atoms shift under pressure, and a small one even in sign. The strain energy is roughly what the even swelling would release, and hasn't been taken off.", "known_errors": "We found no sound measurement for this sort of guest and host, so these values are unchecked. In tests, a still finer mesh moved barriers by up to 0.04 eV (3%) in eight cases, harder datasets at 600 eV by up to 0.01 eV (1%) in six, and a self-consistent density by as much in five. The fine mesh's own correction can be 0.2 eV (about 10%), so the path that the coarse one chose may not be quite the lowest. The cell's size wasn't tested. Relaxation volumes come from the coarse mesh, and were up to 12% off for five interstitials, and probably about 20% for copper's vacancy, though one doubtful test gave 50%. A hop that seemed to lie well under the highest had only one single point, which can miss its top.", "doubts": ["Some of these results are doubtful; see the notes after them."], "host": {"name": "Ta₅N₆", "structure": "Nb₅N₆ type, with ordered metal vacancies", "space_group": "P6_3/mcm (193)", "r²SCAN lattice constants, Å": [5.192, 5.192, 10.434], "r²SCAN bulk modulus, under a uniform stretch with no relaxation, GPa": 341, "supercell": "176 sites, about 10 Å or more from their images", "formation energy, eV per atom": {"r²SCAN": -1.28, "r²SCAN+rVV10": -1.35, "PBEsol": -1.3, "RPBE": -0.93}, "r²SCAN mean Bader charges, e": {"Ta": 1.99, "N": -1.66}}, "traps": "In r²SCAN, the N vacancy binds this guest by 4.27 eV. In r²SCAN, the Ta vacancy binds this guest by 0.10 eV. That vacancy isn't a plain one: with the guest a host atom leaves its site. With vacancies in equilibrium, r²SCAN has at most about 10^-13 of the guests as interstitials at 400 °C. So a measured diffusivity would be that much lower, unless the guest moves faster with vacancies, which wasn't calculated. Such traps lower the effective diffusivity, but not the steady permeation by interstitials.", "values": {"migration barrier within the (0 0 1) plane, eV": {"static": {"r²SCAN": 3.27, "r²SCAN+rVV10": 3.31, "PBEsol": 3.51, "RPBE": 3.1}, "with zero-point energies": {"r²SCAN": 3.26, "r²SCAN+rVV10": 3.3, "PBEsol": 3.5, "RPBE": 3.09}}, "migration barrier in all three dimensions, eV": {"static": {"r²SCAN": 5.77, "r²SCAN+rVV10": 5.93, "PBEsol": 6.03, "RPBE": 5.46}, "with zero-point energies": {"r²SCAN": 5.76, "r²SCAN+rVV10": 5.92, "PBEsol": 6.02, "RPBE": 5.45}}, "agreement": "r²SCAN, r²SCAN+rVV10, PBEsol and RPBE put the lowest static barrier from 3.10 to 3.51 eV, a spread of 13% of r²SCAN's value.", "diffusivity in the fastest direction": {"direction, in r²SCAN at 400 °C": "within the (0 0 1) plane", "log₁₀ D, with D in m²/s": {"100 °C": {"r²SCAN": -50.4, "r²SCAN+rVV10": -51.0, "PBEsol": -53.8, "RPBE": -48.1}, "400 °C": {"r²SCAN": -30.7, "r²SCAN+rVV10": -31.1, "PBEsol": -32.7, "RPBE": -29.5}, "800 °C": {"r²SCAN": -21.6, "r²SCAN+rVV10": -21.9, "PBEsol": -22.9, "RPBE": -20.9}}, "activation energy at 400 °C, eV": {"r²SCAN": 3.27, "r²SCAN+rVV10": 3.31, "PBEsol": 3.5, "RPBE": 3.09}, "log₁₀ D₀ at 400 °C, with D₀ in m²/s": {"r²SCAN": -6.3, "r²SCAN+rVV10": -6.3, "PBEsol": -6.5, "RPBE": -6.4}}, "diffusivity in the slowest direction": {"direction, in r²SCAN at 400 °C": "along [0 0 1]", "log₁₀ D, with D in m²/s": {"100 °C": {"r²SCAN": -84.4, "r²SCAN+rVV10": -86.6, "PBEsol": -87.8, "RPBE": -80.2}, "400 °C": {"r²SCAN": -49.8, "r²SCAN+rVV10": -51.0, "PBEsol": -51.6, "RPBE": -47.4}, "800 °C": {"r²SCAN": -33.9, "r²SCAN+rVV10": -34.7, "PBEsol": -34.9, "RPBE": -32.3}}, "activation energy at 400 °C, eV": {"r²SCAN": 5.72, "r²SCAN+rVV10": 5.89, "PBEsol": 6.0, "RPBE": 5.43}, "log₁₀ D₀ at 400 °C, with D₀ in m²/s": {"r²SCAN": -7.0, "r²SCAN+rVV10": -7.0, "PBEsol": -6.7, "RPBE": -6.7}}, "log₁₀ of the permeability in the fastest direction, in atoms m⁻¹ s⁻¹": {"under Cl₂": {"100 °C": {"r²SCAN": -95.9, "r²SCAN+rVV10": -94.0, "PBEsol": -100.7, "RPBE": -99.0}, "400 °C": {"r²SCAN": -45.2, "r²SCAN+rVV10": -44.1, "PBEsol": -47.9, "RPBE": -46.9}, "800 °C": {"r²SCAN": -21.6, "r²SCAN+rVV10": -21.0, "PBEsol": -23.4, "RPBE": -22.8}}, "under HCl and H₂": {"100 °C": {"r²SCAN": -109.2, "r²SCAN+rVV10": -107.2, "PBEsol": -113.5, "RPBE": -111.4}, "400 °C": {"r²SCAN": -52.7, "r²SCAN+rVV10": -51.7, "PBEsol": -55.2, "RPBE": -54.0}, "800 °C": {"r²SCAN": -26.5, "r²SCAN+rVV10": -25.9, "PBEsol": -28.1, "RPBE": -27.4}}}}, "the lowest form, in r²SCAN": {"form": "The guest lies 1.17 Å from the nearest site, which is one of N. Site with no atom of its own within 0.7 Å: N (1.2 Å from the guest). An atom of N (2.6 Å from the guest) lies off the sites, or shares one.", "guest's nearest atoms' distances, Å": {"Ta": [2.39, 2.46, 2.52, 2.58], "N": [2.48, 2.55, 2.56, 2.58, 2.59]}, "guest's Bader charge, e": -0.67, "guest's Bader volume, Å³": 14.6, "quanta of the guest's vibrations, meV": [40, 46, 48], "relaxation volume, Å³": 15.5, "strain energy of the fixed cell, eV": 0.13, "atoms around the guest (x y z from it, Å)": "Ta -2.15 -0.87 -0.60; Ta 0.38 -2.37 -0.57; N -0.52 2.33 0.69; Ta -1.29 0.73 2.04; N 2.35 0.70 0.68; N -1.46 0.67 -2.00; N 1.36 -0.97 -1.96; Ta 1.46 -0.69 2.01; N 0.33 -2.15 1.41; N -2.96 0.70 0.66; N 1.30 2.18 -1.89; Ta -2.24 2.19 -0.65; Ta 1.28 2.16 2.03; N -1.28 -2.31 -1.93; Ta 3.12 -0.91 -0.66; N 2.38 -2.32 0.53; Ta -0.43 -0.81 -3.28; N -0.47 -0.81 3.28; Ta -1.51 -2.38 1.91"}, "the highest saddle for travel within the (0 0 1) plane, in r²SCAN": {"on a hop in which": "an atom of Ta moves 1.61 Å", "form": "The guest lies 1.96 Å from the nearest site, which is one of N. Sites with no atom of their own within 0.7 Å: Ta (2.7 Å from the guest), Ta (5.7 Å from the guest). An atom of Ta (4.4 Å from the guest) lies off the sites, or shares one. An atom of Ta (4.8 Å from the guest) lies off the sites, or shares one.", "guest's nearest atoms' distances, Å": {"N": [2.36, 2.37, 2.46, 2.47, 2.58, 2.59], "Ta": [2.43, 2.44, 3.03, 3.06]}, "guest's Bader charge, e": -0.59, "guest's Bader volume, Å³": 14.8, "quanta of the guest's vibrations, meV": [38, 41, 47], "relaxation volume, Å³": 19.5, "strain energy of the fixed cell, eV": 0.21, "atoms around the guest (x y z from it, Å)": "N -0.70 -1.55 1.64; N -1.68 0.18 -1.66; Ta 0.21 -2.42 0.10; Ta -2.03 1.35 -0.11; N -0.68 1.87 1.45; N 1.30 -1.52 -1.46; N 2.19 0.19 1.35; N 1.26 1.81 -1.36; Ta -1.43 0.17 2.67; Ta -0.54 -1.31 -2.71; Ta 1.14 -1.28 2.71; Ta -0.53 1.62 -2.73; Ta 2.78 1.67 0.02; Ta 1.12 1.65 2.65; Ta 2.00 0.15 -2.65; Ta 0.10 3.34 0.11; N -1.36 -2.77 -1.36; Ta 3.00 -1.58 -0.10; N -3.16 0.18 1.31"}, "the highest saddle for travel in all three dimensions, in r²SCAN": {"on a hop in which": "an atom of Ta moves 2.85 Å", "form": "The guest lies 0.96 Å from the nearest site, which is one of Ta. Sites with no atom of their own within 0.7 Å: Ta (1.0 Å from the guest), Ta (2.0 Å from the guest). An atom of Ta (2.3 Å from the guest) lies off the sites, or shares one. An atom of Ta (2.4 Å from the guest) lies off the sites, or shares one.", "guest's nearest atoms' distances, Å": {"Ta": [2.32, 2.39, 2.44], "N": [2.34, 2.46, 2.5, 2.5, 2.88]}, "guest's Bader charge, e": -0.58, "guest's Bader volume, Å³": 15.2, "quanta of the guest's vibrations, meV": [32, 48, 52], "relaxation volume, Å³": 26.3, "strain energy of the fixed cell, eV": 0.38, "atoms around the guest (x y z from it, Å)": "Ta 1.44 -0.61 1.71; N 1.28 1.08 -1.63; Ta -0.77 -2.27 0.06; Ta 0.19 -0.56 -2.37; N -1.77 -0.94 -1.44; N -1.77 -0.91 1.51; N 1.36 1.35 1.60; N 0.94 -2.35 -1.38; N 0.96 -2.53 1.42; N -1.56 2.28 1.41; N -1.57 2.33 -1.31; Ta 1.99 2.38 -0.06; Ta -3.37 -0.79 0.06; Ta -2.33 0.81 -2.43; Ta 0.10 2.37 -2.54"}, "path": {"about": "These hops can be repeated without end, with any steps between forms that differ by under 0.35 Å, which are taken to have no barrier and aren't listed. Energies here are r²SCAN's with the quicker settings, which can be 0.1 eV or more off, over form A, which is the lowest. A form with no energy wasn't fully relaxed in DFT, and its shape may be a learned potential's. A is in none of these hops, so the barrier includes their forms' height over it, and reaching them from A may cost more.", "forms": {"A": {"energy, eV": 0.0, "form": "The guest lies 1.17 Å from the nearest site, which is one of N. Site with no atom of its own within 0.7 Å: N (1.2 Å from the guest). An atom of N (2.6 Å from the guest) lies off the sites, or shares one.", "guest's nearest atoms' distances, Å": {"Ta": [2.39, 2.46, 2.52, 2.58], "N": [2.48, 2.55, 2.56, 2.58, 2.59]}}, "B": {"energy, eV": null, "form": "The guest lies 1.83 Å from the nearest site, which is one of N. Site with no atom of its own within 0.7 Å: Ta (3.0 Å from the guest). An atom of Ta (4.9 Å from the guest) lies off the sites, or shares one.", "guest's nearest atoms' distances, Å": {"N": [2.28, 2.41, 2.42, 2.45, 2.48, 2.62], "Ta": [2.37, 2.49]}}, "C": {"energy, eV": null, "form": "The guest lies 1.94 Å from the nearest site, which is one of N. Site with no atom of its own within 0.7 Å: Ta (2.6 Å from the guest). An atom of Ta (4.7 Å from the guest) lies off the sites, or shares one.", "guest's nearest atoms' distances, Å": {"N": [2.32, 2.33, 2.43, 2.44, 2.58, 2.6], "Ta": [2.43, 2.47, 3.01]}}, "D": {"energy, eV": null, "form": "The guest lies 1.92 Å from the nearest site, which is one of N. Sites with no atom of their own within 0.7 Å: Ta (2.6 Å from the guest), Ta (5.6 Å from the guest). An atom of Ta (4.2 Å from the guest) lies off the sites, or shares one. An atom of Ta (4.6 Å from the guest) lies off the sites, or shares one.", "guest's nearest atoms' distances, Å": {"N": [2.36, 2.38, 2.44, 2.47, 2.62, 2.63], "Ta": [2.45, 2.45, 2.97, 3.04]}}, "E": {"energy, eV": null, "form": "The guest lies 1.98 Å from the nearest site, which is one of N. Sites with no atom of their own within 0.7 Å: Ta (2.7 Å from the guest), Ta (5.7 Å from the guest). An atom of Ta (4.8 Å from the guest) lies off the sites, or shares one. An atom of Ta (4.8 Å from the guest) lies off the sites, or shares one.", "guest's nearest atoms' distances, Å": {"N": [2.35, 2.36, 2.44, 2.44, 2.56, 2.56], "Ta": [2.43, 2.43, 3.05, 3.05]}}, "F": {"energy, eV": null, "form": "The guest lies 0.99 Å from the nearest site, which is one of N. Sites with no atom of their own within 0.7 Å: N (1.0 Å from the guest), Ta (1.5 Å from the guest). An atom of N (2.4 Å from the guest) lies off the sites, or shares one. An atom of Ta (3.9 Å from the guest) lies off the sites, or shares one.", "guest's nearest atoms' distances, Å": {"Ta": [2.39, 2.49, 2.58, 3.07], "N": [2.43, 2.44, 2.6, 2.69, 2.9, 2.96]}}, "G": {"energy, eV": null, "form": "The guest lies 1.42 Å from the nearest site, which is one of N. Site with no atom of its own within 0.7 Å: Ta (1.5 Å from the guest). An atom of Ta (3.8 Å from the guest) lies off the sites, or shares one.", "guest's nearest atoms' distances, Å": {"N": [1.71, 2.02]}}, "H": {"energy, eV": null, "form": "The guest lies 0.92 Å from the nearest site, which is one of N. Sites with no atom of their own within 0.7 Å: N (0.9 Å from the guest), Ta (2.1 Å from the guest). An atom of N (2.5 Å from the guest) lies off the sites, or shares one. An atom of Ta (4.0 Å from the guest) lies off the sites, or shares one.", "guest's nearest atoms' distances, Å": {"Ta": [2.45, 2.46, 2.6, 2.96], "N": [2.47, 2.53, 2.58, 2.71, 2.79, 2.92, 3.08]}}, "I": {"energy, eV": null, "form": "The guest lies 1.09 Å from the nearest site, which is one of N. Sites with no atom of their own within 0.7 Å: N (1.1 Å from the guest), Ta (5.2 Å from the guest). An atom of N (2.5 Å from the guest) lies off the sites, or shares one. An atom of Ta (4.3 Å from the guest) lies off the sites, or shares one.", "guest's nearest atoms' distances, Å": {"Ta": [2.49, 2.5, 2.55, 2.62, 3.2], "N": [2.52, 2.53, 2.55, 2.62, 2.63, 3.03, 3.16]}}, "J": {"energy, eV": null, "form": "The guest lies 1.81 Å from the nearest site, which is one of N. Site with no atom of its own within 0.7 Å: Ta (5.4 Å from the guest). An atom of Ta (4.5 Å from the guest) lies off the sites, or shares one.", "guest's nearest atoms' distances, Å": {"N": [2.25, 2.27, 2.3, 2.66, 2.72, 2.73], "Ta": [2.35, 2.54, 2.56]}}, "K": {"energy, eV": null, "form": "The guest lies 1.95 Å from the nearest site, which is one of N. Site with no atom of its own within 0.7 Å: Ta (5.6 Å from the guest). An atom of Ta (5.2 Å from the guest) lies off the sites, or shares one.", "guest's nearest atoms' distances, Å": {"N": [2.35, 2.35, 2.45, 2.45, 2.58, 2.59], "Ta": [2.46, 2.46, 3.04, 3.05]}}, "L": {"energy, eV": null, "form": "The guest is on a site of Ta, 0.39 Å from its centre. An atom of Ta (2.4 Å from the guest) lies off the sites, or shares one.", "guest's nearest atoms' distances, Å": {"N": [2.28, 2.31, 2.39, 2.46, 2.54, 2.59], "Ta": [2.36, 2.42, 2.95]}}, "M": {"energy, eV": null, "form": "The guest is on a site of Ta, 0.32 Å from its centre. An atom of Ta (3.0 Å from the guest) lies off the sites, or shares one.", "guest's nearest atoms' distances, Å": {"N": [2.3, 2.35, 2.4, 2.45, 2.52, 2.58], "Ta": [2.42, 2.47, 2.96]}}}, "hops": [{"from": "B", "to": "C", "top, eV": null, "note": "No saddle was shown to join these forms. The path is a learned potential's or a straight one, which DFT checked only by single points."}, {"from": "C", "to": "D", "in which": "an atom of Ta moves 1.48 Å", "top, eV": 3.17}, {"from": "D", "to": "E", "in which": "an atom of Ta moves 1.61 Å", "top, eV": 3.39}, {"from": "E", "to": "D", "in which": "an atom of Ta moves 1.61 Å", "top, eV": 3.39}, {"from": "D", "to": "C", "in which": "an atom of Ta moves 1.48 Å", "top, eV": 3.17}, {"from": "C", "to": "F", "top, eV": null, "note": "No saddle was shown to join these forms. The path is a learned potential's or a straight one, which DFT checked only by single points."}, {"from": "F", "to": "G", "top, eV": null, "note": "No saddle was shown to join these forms. The path is a learned potential's or a straight one, which DFT checked only by single points."}, {"from": "G", "to": "H", "top, eV": null, "note": "No saddle was shown to join these forms. The path is a learned potential's or a straight one, which DFT checked only by single points."}, {"from": "H", "to": "I", "in which": "an atom of Ta moves 2.57 Å", "top, eV": 3.1}, {"from": "I", "to": "J", "top, eV": null, "note": "No saddle was shown to join these forms. The path is a learned potential's or a straight one, which DFT checked only by single points."}, {"from": "J", "to": "K", "top, eV": null, "note": "No saddle was shown to join these forms. The path is a learned potential's or a straight one, which DFT checked only by single points."}, {"from": "K", "to": "J", "top, eV": null, "note": "No saddle was shown to join these forms. The path is a learned potential's or a straight one, which DFT checked only by single points."}, {"from": "J", "to": "I", "top, eV": null, "note": "No saddle was shown to join these forms. The path is a learned potential's or a straight one, which DFT checked only by single points."}, {"from": "I", "to": "H", "in which": "an atom of Ta moves 2.57 Å", "top, eV": 3.1}, {"from": "H", "to": "G", "top, eV": null, "note": "No saddle was shown to join these forms. The path is a learned potential's or a straight one, which DFT checked only by single points."}, {"from": "G", "to": "L", "top, eV": null, "note": "No saddle was shown to join these forms. The path is a learned potential's or a straight one, which DFT checked only by single points."}, {"from": "L", "to": "M", "top, eV": null, "note": "No saddle was shown to join these forms. The path is a learned potential's or a straight one, which DFT checked only by single points."}, {"from": "M", "to": "M", "top, eV": null, "note": "No saddle was shown to join these forms. The path is a learned potential's or a straight one, which DFT checked only by single points."}, {"from": "M", "to": "L", "top, eV": null, "note": "No saddle was shown to join these forms. The path is a learned potential's or a straight one, which DFT checked only by single points."}, {"from": "L", "to": "G", "top, eV": null, "note": "No saddle was shown to join these forms. The path is a learned potential's or a straight one, which DFT checked only by single points."}, {"from": "G", "to": "F", "top, eV": null, "note": "No saddle was shown to join these forms. The path is a learned potential's or a straight one, which DFT checked only by single points."}, {"from": "F", "to": "C", "top, eV": null, "note": "No saddle was shown to join these forms. The path is a learned potential's or a straight one, which DFT checked only by single points."}, {"from": "C", "to": "B", "top, eV": null, "note": "No saddle was shown to join these forms. The path is a learned potential's or a straight one, which DFT checked only by single points."}]}, "notes_on_the_results": {"doubts": ["In r²SCAN, vacancies of all its elements, in the crystal's own proportions, cost only 0.01 eV each. So the real crystal is probably full of them, and the ideal one may describe it poorly.", "This crystal has empty places, and in the lowest interstitial at least one of its atoms has left its own site, which may take a high barrier. By the quicker settings, the guest in the undisturbed crystal lies about 0.1 eV higher, and would have a higher solution energy, a stronger binding to vacancies and perhaps a lower barrier, by up to that much.", "The fixed cell holds 0.38 eV of strain with the highest saddle of a further direction, and in a larger one its energy would probably be lower by half of that or more.", "At a limiting saddle it's mostly the host's atoms that move, so its prefactor assumes a quantum of 20 meV for them."]}, "run_times": ["a perfect crystal, relaxed in r²SCAN in VASP, 3 runs (1 to 22 atoms): 60 to 2,534 s each on 32 vCPUs (AMD EPYC).", "a perfect crystal, relaxed in PBEsol in VASP, 2 runs (1 to 22 atoms): 65 to 674 s each on 32 vCPUs (AMD EPYC, Intel Xeon).", "a perfect crystal, relaxed in RPBE in VASP, 2 runs (1 to 22 atoms): 53 to 767 s each on 32 vCPUs (AMD EPYC, Intel Xeon).", "a perfect crystal, relaxed in r²SCAN+rVV10 in VASP, 2 runs (1 to 22 atoms): 73 to 1,113 s each on 32 vCPUs (AMD EPYC).", "a reference gas, relaxed in r²SCAN in VASP, with its vibrations, 4 runs (2 atoms): 197 to 351 s each on 16 vCPUs (AMD EPYC).", "a reference gas, relaxed in PBEsol in VASP, with its vibrations, 4 runs (2 atoms): 118 to 195 s each on 16 vCPUs (AMD EPYC).", "a reference gas, relaxed in RPBE in VASP, with its vibrations, 4 runs (2 atoms): 90 to 185 s each on 16 vCPUs (AMD EPYC).", "a reference gas, relaxed in r²SCAN+rVV10 in VASP, with its vibrations, 4 runs (2 atoms): 550 to 1,448 s each on 16 vCPUs (AMD EPYC).", "single points in r²SCAN and r²SCAN+rVV10 in VASP, with Bader charges by critic2, and r²SCAN's levels on the fine mesh, 8 runs (176 to 177 atoms): 5,365 to 26,362 s each on 32 vCPUs (AMD EPYC, Intel Xeon).", "a PBEsol single point in VASP, on the coarse mesh, 8 runs (176 to 177 atoms): 862 to 2,710 s each on 16 vCPUs (AMD EPYC, Intel Xeon).", "a RPBE single point in VASP, on the coarse mesh, 8 runs (176 to 177 atoms): 991 to 1,806 s each on 16 vCPUs (AMD EPYC, Intel Xeon).", "a search for forms and paths with the learned potential PET-MAD-S 1.6, which only proposes structures (177 atoms): 7,208 s on 8 vCPUs (AMD EPYC).", "a search for forms and paths with the learned potential PET-OMat-S 1.0, which only proposes structures (177 atoms): 4,594 s on 8 vCPUs (AMD EPYC).", "the choice of the next runs, with any further paths from the learned potential PET-MAD-S 1.6, 17 runs: 5 to 485 s each on 4 vCPUs (AMD EPYC, Intel Xeon).", "a r²SCAN single point in VASP, to screen a proposed structure, 106 runs (177 atoms): 760 to 2,234 s each on 16 vCPUs (AMD EPYC, Intel Xeon).", "a r²SCAN relaxation in VASP, with the guest's force constants, 3 runs (177 atoms): 2,297 to 7,882 s each on 32 vCPUs (AMD EPYC, Intel Xeon).", "a r²SCAN search for a saddle in VASP, with the guest's force constants and a descent to its ends, 10 runs (177 atoms): 3,075 to 16,578 s each on 32 vCPUs (AMD EPYC, Intel Xeon).", "a r²SCAN search for a saddle in VASP, from an elastic band, with the guest's force constants and a descent to its ends (177 atoms): 21,909 s on 32 vCPUs (AMD EPYC).", "PBEsol single points in VASP, with and without spin, 2 runs (177 atoms): 2,087 to 2,639 s each on 16 vCPUs (AMD EPYC, Intel Xeon)."]}